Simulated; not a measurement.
{"formula": "V2S", "space_group": "P4/nmm", "property": "plasma frequency and Fermi velocity", "method": {"name": "r²SCAN+rVV10", "program": "The DFT code and BoltzTraP2 26.3.1", "known_error": "In our tests on 28 metals, its plasma frequencies missed the measured ones by 13% in the median and were mostly too high, most of all in the magnets Fe and FeSn, at 1.7 and 2.6 times the measured."}, "notes": ["BoltzTraP2 interpolated the bands from 759 irreducible k-points. The sums over the Fermi surface are at 300 K, without spin–orbit coupling. The plasma frequency is Drude's, unscreened. All electrons are taken to have one mean free path λ, which isn't calculated. Correlations that make electrons heavier are left out.", "These are the figures of the magnetic order that is given, and can change much with that order."], "caution": "The crystal's structure or ground state is in some doubt; see the notes after the results.", "values": {"plasma_frequency_eV": 2.25, "rms_fermi_velocity_1e5_m_per_s": 2.21, "resistivity_times_mean_free_path_1e-16_ohm_m2": 23.3, "lowest_plasma_frequency_eV": 1.3, "highest_plasma_frequency_eV": 2.59, "resistivity_times_mean_free_path_along_best_axis_1e-16_ohm_m2": 17.6, "resistivity_times_mean_free_path_along_worst_axis_1e-16_ohm_m2": 66.3}, "structure": {"origin_choice": 2, "cell": {"a": 3.075, "c": 9.043}, "sites": [["V", "2c", 0.25, 0.25, 0.0757], ["V", "2c", 0.25, 0.25, 0.7545], ["S", "2c", 0.25, 0.25, 0.3511]], "relaxed_in": "r²SCAN+rVV10", "starting_structure": "a guess, made by putting other elements into a structure that a learned potential had relaxed, and scaling its cell"}, "ground_state": {"method": "r²SCAN+rVV10", "program": "dft", "energy_above_hull_meV_per_atom": 151, "magnetic_order": "antiferromagnetic", "kind_of_order_is_decided_in_this_method": false}, "notes_on_the_results": {"notes": ["The plasma frequency is 2.59 eV in the ab plane and 1.30 along c, with a root mean square of 2.25.", "The resistivity times λ is 17.6 × 10⁻¹⁶ Ω m² in the ab plane and 66.3 along c, with a harmonic mean of 23.3.", "The remaining notes are on the crystal's structure and ground state.", "The magnetic order is undecided, since the lowest states are too close to rank with confidence. DFT often gives a metal weak moments that the real one lacks, so this one's may not be real."]}, "run_times": {"this_property": ["r²SCAN+rVV10 single point with band energies, 8 runs (12 atoms, 512 k-points, spin-polarised): from 12 s (bands at 63 k-points) to 28 s (bands at 320 k-points) on 16 vCPUs (AMD EPYC), summing to 3.1 min.", "BoltzTraP2, band interpolation and Boltzmann transport, 4 runs (12 atoms, 24 bands): from 4 s (63 irreducible k-points) to 9 s (759 irreducible k-points) on 4 vCPUs (AMD EPYC), summing to 23 s.", "Together these used 51 vCPU-minutes."]}}